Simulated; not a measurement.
{"reaction": "TaH2Br3 + AlH3 → TaH3Br2 + AlH2Br", "what": "Exchange of ligands in the gas: Br on Ta changes places with H on the Al of AlH3.", "about": "One reaction of two uncharged molecules in the gas. The first is a precursor for atomic layer or chemical vapour deposition, a fragment of one or the product of its earlier exchanges, and the other a co-reactant, etchant, by-product or radical that it may meet. Such reactions run where doses overlap, and are only analogues of those on a surface. The reaction was listed by rule, so the same pair may react faster in another way, and its molecules may never have been made. Each is taken as a monomer, though some, such as BH3 and many of Al's, dimerise. Formulas show which atoms are joined, and no multiple bonds.", "method": {"program": "PySCF 2.15.1, in Gaussian basis sets with density fitting. Elements beyond Kr have scalar-relativistic core potentials, and lighter ones no relativity.", "search": "The learned potential OrbMol-v2 searched each molecule's shapes, conformers and spins. It sought the path from random guesses with the bonds half made, and by drawing the free molecules together, and followed each saddle down on both sides. Isomers of one complex are taken to interconvert freely.", "structures": "The lowest few forms of each molecule and the lowest path's saddles were relaxed in ωB97X-D3(BJ), in def2-TZVP with def2-SVP on C and H. So were that path's intermediates, and the reactants' complex and the deepest one where the potential binds them by over 34 kJ/mol, in one whole spin. That functional also gave the harmonic vibrations (by finite differences), the dipoles, the Mayer bond orders and the Hirshfeld charges, whose free atoms are spherical, spin-restricted Hartree–Fock ones.", "energies": "Single points on those structures in def2-TZVPD, with no counterpoise correction. ωB97M-V is the main method, and each molecule has the spin that is lowest in it. Open shells are unrestricted, and so is a singlet saddle, pair's complex or molecule with a partly filled d shell, where ωB97X-D3(BJ) finds that lower. Those states were tested for stability only in that functional, from which the others start. The d⁰ molecules of Cr, Ru and Os were tested too, unless a doubt says otherwise, but are taken as open shells only where all four functionals prefer that by 8 kJ/mol or more, since exact exchange favours it. Other singlet molecules are restricted and untested. r²SCAN has no exact exchange, and usually puts barriers too low. Spin–orbit coupling is left out, but for the levels of free O, OH and halogen atoms, which are from separate first-order PBE0 runs in our DFT code.", "CCSD(T)": "On restricted Hartree–Fock orbitals with a frozen core, in def2-TZVPP, plus MP2's change on going to def2-QZVPP. It isn't extrapolated to a complete basis. Transition metals' outer s and p shells, and the d shells of Ga to Br and In to I, are correlated in these valence bases with no counterpoise correction, which overbinds their saddles and complexes (by up to 26 kJ/mol, or 39%, in a few tests in MP2).", "thermal_terms": "Ideal gases at 1 bar, of rigid rotors with unscaled harmonic vibrations, each in one conformer. The entropy of modes under about 100 cm⁻¹ is damped by Grimme's formula. All the methods share these terms.", "rates": "Transition-state theory from the free reactants over each saddle, with Eckart's tunnelling. That is in series with their meeting, as hard spheres 5 Å across, and with the products' parting, by detailed balance with such a meeting (or for a single product, with its falling apart at kT/h). They're forward rates, in the limit of high pressure, with any complex in a steady state. An error of 10 kJ/mol changes one eightfold at 300 °C. The shared entropies' error can be tenfold too, and isn't in the spread."}, "known_errors": ["Against measurements on small molecules, ωB97M-V missed three of our five marks. Its reaction enthalpies are off by 7 kJ/mol on average (8%) in 27 cases with no transition metal, which passed, and by 20 (24%) in 14 with one, which missed. Its 16 rates of abstraction are off threefold on average, which passed. Its 12 other rates are off twentyfold, and their changes between like cases by 106%, which missed. The worst are its only two of transition metals: Ti(NMe2)4 with NH3 is ten million times too slow, for no known reason, and Fe(CO)4 with H2, which changes spin, 20,000 times too fast. Its 20 activation energies are off by 7 kJ/mol (42%), which missed. In that order CCSD(T), which lacks that Ti case, is off by 6%, 16%, elevenfold, eightfold and 21%. Four more cases have no calculated rate. Nearly all the rates are of silanes and germanes, and none is of Mo, W, Ru, Rh or Ir, nor of an exchange between centres, a silylation, an addition to an oxo or a transfer of O.", "In 47 random cases with a rate, most of them small, a separate search from other random starts gave one over ten times higher in 1 (2%), by 300,000 times, and over ten times lower in 2.", "DFT refines only the potential's lowest saddle for a stage, unless that fails. "], "molecules": {"TaH2Br3": {"spin": "singlet", "reacting_bonds": ["Ta–Br 2.41 Å, order 1.18"], "charges_e": ["Ta +0.48"], "dipole_D": 0.52, "symmetry_number": 2}, "AlH3": {"spin": "singlet", "reacting_bonds": ["Al–H 1.59 Å, order 0.95"], "charges_e": ["Al +0.49"], "dipole_D": 0.0, "symmetry_number": 6}, "TaH3Br2": {"spin": "singlet", "reacting_bonds": ["Ta–H 1.74 Å, order 0.97"], "charges_e": ["Ta +0.46"], "dipole_D": 1.37, "symmetry_number": 2}, "AlH2Br": {"spin": "singlet", "reacting_bonds": ["Al–Br 2.25 Å, order 1.18"], "charges_e": ["Al +0.49"], "dipole_D": 1.27, "symmetry_number": 2}}, "reaction_enthalpy_at_298_K_kJ_mol": {"ωB97M-V": -14.7, "PW6B95-D3(BJ)": -1.5, "PBE0-D3(BJ)": -5.4, "r²SCAN-D4": -1.0, "CCSD(T)": -9.5, "range": "13.7 kJ/mol, of values near zero", "signs": "too near zero to tell"}, "of_which_zero_point_kJ_mol": 1.6, "reaction_entropy_at_298_K_J_mol_K": 27.2, "ωB97M-V_reaction_free_energy_at_1_bar_kJ_mol": {"100 °C": -25.3, "200 °C": -28.8, "300 °C": -32.4, "400 °C": -36.0}, "paths": [{"whole_spin": "singlet", "tries": 64, "path": "The lowest found. A lower one may exist.", "stages": [{"saddle_between": "the reactants' complex and an intermediate with both the old and the new bonds, by descents in DFT", "imaginary_mode_cm-1": "174i", "enthalpy_over_the_free_reactants_at_298_K_kJ_mol": {"ωB97M-V": -109.3, "PW6B95-D3(BJ)": -120.8, "PBE0-D3(BJ)": -121.5, "r²SCAN-D4": -114.8, "CCSD(T)": -117.5, "range": "12.2 kJ/mol, 10% of their mean size", "signs": "agree"}, "of_which_zero_point_kJ_mol": 14.4, "entropy_at_298_K_J_mol_K": -157.8, "parting": ["Ta–Br 2.50 Å, order 0.96", "Al–H 1.72 Å, order 0.40"], "forming": ["Ta–H 1.88 Å, order 0.50", "Al–Br 2.85 Å, order 0.25"], "other_bonds_between_the_two": ["Ta–Al 2.84 Å, order 0.38", "H–Al 1.86 Å, order 0.26"], "charge_on_the_first_reactants_atoms_e": 0.04, "structure_Å": "Ta 0.00 0.00 0.00; Br 0.00 2.33 -0.72; Br -1.51 -0.99 -1.61; Br 1.99 0.25 1.49; H -1.13 -0.01 1.31; H 1.10 -1.28 -0.57; Al 1.18 -2.43 0.89; H 1.43 -3.58 -0.17; H -0.29 -1.55 1.03; H 1.59 -2.69 2.40"}, {"no_barrier": "On the potential the free products can fall together into an intermediate with both the old and the new bonds with no barrier. ωB97X-D3(BJ) single points at 23 places on that approach, from +0 to -168 kJ/mol over those molecules in their lowest spins, show none over 4 kJ/mol, though one between two of them wouldn't show, and that functional and basis tend to bind more than ωB97M-V does."}], "lowest_complexes_found": [{"what": "the products' complex", "enthalpy_over_the_free_reactants_at_298_K_kJ_mol": {"ωB97M-V": -168.7, "PW6B95-D3(BJ)": -170.5, "PBE0-D3(BJ)": -173.4, "r²SCAN-D4": -165.6, "range": "7.8 kJ/mol, 5% of their mean size", "signs": "agree"}, "entropy_at_298_K_J_mol_K": -146.7, "parting": ["Ta–Br 4.38 Å, order 0.02", "Al–H 1.70 Å, order 0.43"], "forming": ["Ta–H 1.88 Å, order 0.50", "Al–Br 2.26 Å, order 1.13"], "other_bonds_between_the_two": ["Ta–Al 2.75 Å, order 0.49", "Ta–H 1.88 Å, order 0.50"], "charge_on_the_first_reactants_atoms_e": -0.06}, {"what": "the reactants' complex", "enthalpy_over_the_free_reactants_at_298_K_kJ_mol": {"ωB97M-V": -133.6, "PW6B95-D3(BJ)": -144.5, "PBE0-D3(BJ)": -144.1, "r²SCAN-D4": -139.6, "range": "10.9 kJ/mol, 8% of their mean size", "signs": "agree"}, "entropy_at_298_K_J_mol_K": -151.8, "parting": ["Ta–Br 2.43 Å, order 1.22", "Al–H 1.72 Å, order 0.40"], "forming": ["Ta–H 1.89 Å, order 0.49", "Al–Br 3.48 Å, order 0.00"], "other_bonds_between_the_two": ["Ta–Al 2.84 Å, order 0.38", "H–Al 1.75 Å, order 0.36"], "charge_on_the_first_reactants_atoms_e": 0.02}, {"what": "an intermediate with both the old and the new bonds", "enthalpy_over_the_free_reactants_at_298_K_kJ_mol": {"ωB97M-V": -130.8, "PW6B95-D3(BJ)": -136.9, "PBE0-D3(BJ)": -136.9, "r²SCAN-D4": -129.3, "range": "7.6 kJ/mol, 6% of their mean size", "signs": "agree"}, "entropy_at_298_K_J_mol_K": -143.5, "parting": ["Ta–Br 2.62 Å, order 0.66", "Al–H 1.71 Å, order 0.40"], "forming": ["Ta–H 1.86 Å, order 0.51", "Al–Br 2.44 Å, order 0.60"], "other_bonds_between_the_two": ["Ta–Al 2.96 Å, order 0.30"], "charge_on_the_first_reactants_atoms_e": 0.08}]}], "rates": {"°C": [100, 200, 300, 400], "log10_rate_constant_cm3_per_molecule_and_s": {"ωB97M-V": [-9.4, -9.3, -9.3, -9.3], "PW6B95-D3(BJ)": [-9.4, -9.3, -9.3, -9.3], "PBE0-D3(BJ)": [-9.4, -9.3, -9.3, -9.3], "r²SCAN-D4": [-9.4, -9.3, -9.3, -9.3], "CCSD(T)": [-9.4, -9.3, -9.3, -9.3], "range": [0.0, 0.0, 0.0, 0.0]}, "ωB97M-V_log10_chance_per_collision": [0.0, 0.0, 0.0, 0.0], "ωB97M-V_limited_at_300_°C_by": "the reactants' meeting, so this is only a ceiling, and the need to line up can make the real rate far lower", "ωB97M-V_tunnelling_factor_at_the_highest_saddle": [1.0, 1.0, 1.0, 1.0]}, "doubts": ["Some of these results are doubtful; see the notes after them."], "notes_on_the_results": {"doubts": ["Its highest saddle lies below the free reactants in electronic energy, where transition-state theory overstates the rate.", "At 100 °C and 1 bar a complex's free energy in ωB97M-V is 88 kJ/mol under both the free reactants' and the products'. So once collisions have cooled it the pair can be held there, and the products may come far more slowly than this rate, which counts only free reactants."]}, "run_times": ["search over shapes, conformers and spins, with the learned potential OrbMol-v2, 4 runs (4 to 6 atoms): 13 to 24 s each on 4 vCPUs (AMD EPYC, Intel Xeon).", "ωB97X-D3(BJ) relaxations and vibrations, and single points in four functionals, in PySCF, 4 runs (6 atoms): 162 to 415 s each on 8 vCPUs (AMD EPYC, Intel Xeon).", "search for forms with the ligands in other places, with the learned potential OrbMol-v2, 2 runs (6 atoms): 25 to 31 s each on 4 vCPUs (AMD EPYC).", "ωB97X-D3(BJ) relaxations and vibrations, and single points in four functionals, in PySCF, 2 runs (4 atoms): 15 to 61 s each on 4 vCPUs (AMD EPYC).", "search for a reaction's path, with the learned potential OrbMol-v2 (10 atoms): 266 s on 16 vCPUs (AMD EPYC).", "ωB97X-D3(BJ) single points along a path, and a saddle search from its top, in PySCF (10 atoms): 2,407 s on 8 vCPUs (AMD EPYC).", "ωB97X-D3(BJ) single points along a path, in PySCF (10 atoms): 269 s on 8 vCPUs (AMD EPYC).", "ωB97X-D3(BJ) relaxation of a complex, its vibrations, and single points in four functionals, in PySCF, 3 runs (10 atoms): 761 to 923 s each on 8 vCPUs (AMD EPYC, Intel Xeon).", "CCSD(T) in a triple-zeta basis, and MP2 in that and a quadruple-zeta one, in PySCF, 2 runs (6 to 10 atoms): 317 to 2,539 s each on 16 vCPUs (AMD EPYC).", "CCSD(T) in a triple-zeta basis, and MP2 in that and a quadruple-zeta one, in PySCF, 2 runs (4 atoms): 7 to 25 s each on 4 vCPUs (AMD EPYC).", "CCSD(T) in a triple-zeta basis, and MP2 in that and a quadruple-zeta one, in PySCF (6 atoms): 277 s on 8 vCPUs (AMD EPYC)."]}